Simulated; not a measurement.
{"series": "Thermal ALD on CoSi₂(111) with SiCl4 and then H2", "what_changes": "the metal's precursor", "about": "These values are gathered from the members' own records, and the series may have further members that aren't given here. A pair of members is compared in the methods that have both. The methods disagree on it if two put it in opposite orders, each by more than any stated margin, and it's otherwise too close to tell if one is within that margin. Signs are counted likewise. A percentage is null where the mean size is within the margin. Agreement between methods doesn't show that they're right.", "quantities": [{"quantity": "the lowest temperature at which the precursor by itself goes on depositing its metal, or a carbide, nitride, oxide or phosphide of it, in K", "methods_and_checks": ["Our own mean-field simulations of thermal ALD on one face of the film, every 25 °C from 50 to 650 °C, with rate constants from plane-wave DFT: rev-vdW-DF2's structures and vibrations, and each functional's single points. Doses are 10 Pa of the precursor for 2 s and 100 Pa of each co-reactant for 10 s. optB88-vdW is close kin to rev-vdW-DF2, and RPBE has no dispersion, which can give a molecule a false barrier to landing. The model has only the film's own surface and buries free carbon only where a quantity says so, so it can miss the decomposition that ends a real window. It assumes that by-products never return, so that an uphill cycle can run, that a dose of Si or B limits itself, and that just one layer of a compound film can react in a cycle, and mixes freely. It also assumes that H and a co-reactant's own species don't crowd the precursor's, though in DFT's layers they do. Many windows rest on that, so a note gives rev-vdW-DF2's value with shared crowding where it differs. Each cycle has its own list of steps, whose choice can change a carbon-bearing precursor's growth hundreds of times, and decide whether there is any. A full layer can jam, since a step's products need their whole size in it, which can give a false lack of growth. Growth can be very sensitive to those sizes: making one residue 7% smaller cut one cycle's a hundredfold, and giving fragments that differ only in H their own sizes, in place of one, moved some onsets by over 200 K, in several functionals alike. Growth counts as the film's where it's near its composition, the precursor doesn't go on depositing with its residues, and no one foreign solid stays favoured, with over one atom a nm² of its foreign elements on the face, through all the doses (in unlimited growth, the precursor's) of the last cycle, or of most of the last ones where they swing. One usually is after some dose, so a real film may be impure. Growth doesn't count as self-limited where a longer dose of the precursor, or of a co-reactant with Al or Zn, was found to raise the deposit steeply, to several layers. All four functionals put every checked deposition from a halide, a carbonyl or RuO4 too far uphill, by about half of its enthalpy's mean size, so a lack of growth, or etching, may be false even where they agree. This model missed our pass mark against published processes (70% of each outcome right, and temperatures within 50 K, better than guessing their median and 75% in order). So did an earlier version, whose cases guided its changes. It ran at its own doses, on flat faces, and is fitted to no case, but wasn't built blind to any. Growth counted, self-limited or not, at any temperature that the paper tried, unless one foreign solid stayed favoured. The figures are rev-vdW-DF2's. Its new cases are too few for a pass. Of 6 processes that grew the metal, it grew it in 3, but all of those are just old cases with one more dose. In 6 that grew an oxide or a nitride, it grew no metal, but nothing else either. For 7 precursors, its temperatures of decomposition were a mean 219 K from the published ones (42% of the absolute temperature; +162 K with its sign), or 120 K (23%; +40 K) if their carbon can become graphite, against 85 K for guessing their median. Many of the published ones are only upper bounds, and one is disputed. On the old cases, which are no test of the changes, it grew the metal in 19 of the 24 that did (RPBE in 4, and rev-vdW-DF2 in 2 if every adsorbate crowds every other), and wrongly in 3 of the 11 that didn't. It was off by 78 K (16%; +58 K) in 18 lowest reported temperatures of growth, against 47 K for guessing, and by 267 K (50%; +255 K) in 8 of decomposition, or 126 K (24%; +37 K) with graphite, against 86 K. Temperatures outside 50 to 650 °C count as those ends, and without graphite 9 of the 15 precursors didn't decompose below 650 °C. Most of the processes that grew the metal burn the ligands of Ru, Rh or Ir, and none confirms the model's growth from a chloride, or of a silicide or an aluminide. The model also missed our pass mark on published processes for Co, Cu, Ni, Pt, W and four nitrides, with no silicide or aluminide among them. They were listed beforehand, but the model was then changed after runs on closely related cycles, and a few weren't calculated. In rev-vdW-DF2 it grew the metal in 13 of 15 that did (7 if every adsorbate crowds every other, and 4 in RPBE), though two of those were only a Cu precursor's own decomposition. The count stayed at 13 until more of nitrogen's steps were added, which made it 14, but that came after these results had been seen, so the gain is no test. It grew the metal in just 2 of 12 more that had been set aside as poorer tests. It grew a conducting nitride in 2 of 10 that did, and only from 450 °C. Of 28 that gave an oxide, another nitride or nothing, it wrongly grew the conductor in 11 (4 with that crowding), and nothing in 14. With O₂ or O₃ as the only co-reactant, all 12 processes of Co, Cu, Ni and W really gave oxides, but it gave the metal in 7. It was off by a mean 122 K (23% of the absolute temperature; +89 K with its sign) in 11 lowest reported temperatures of growth, most of all on the nitrides, against 79 K for guessing their median. In 11 temperatures of decomposition, many only bounds and none on Cu or Ni, it was off by 264 K (51%; +264 K), or 135 K (26%; +84 K) with graphite, against 66 K. Those figures count as 650 °C the 2 that didn't grow below that, and the 7 that didn't decompose (1 with graphite)."], "members": [{"member": "Co(CH2CHCH2)(CO)3", "note": "No temperature can be given in RPBE. With shared crowding, 548 K. Any metal from the precursor by itself grows at this compound face's rates, though it would soon cover the face, so such growth may be false. The precursor's carbon has no sink in the model's main runs, so any that stays shuts the face, and limits the growth by assumption. A lack of deposition by the precursor alone, or a window's upper end, is therefore no sign that it's stable. In the other limit, if its carbon can also become graphite with no barrier, which may be too easy, the precursor alone first goes on depositing at 250 °C in rev-vdW-DF2. Only bare C atoms and chains become graphite, so any other fragments can jam the face, and delay that by over 100 K.", "rev-vdW-DF2": 523.0, "r²SCAN+rVV10": 498.0, "optB88-vdW": 573.0}, {"member": "Co(CO)3(NO)", "note": "No temperature can be given in rev-vdW-DF2, r²SCAN+rVV10, optB88-vdW and RPBE. The precursor's carbon has no sink in the model's main runs, so any that stays shuts the face, and limits the growth by assumption. A lack of deposition by the precursor alone, or a window's upper end, is therefore no sign that it's stable. In the other limit, if its carbon can also become graphite with no barrier, which may be too easy, the precursor alone still stops up to 650 °C in rev-vdW-DF2. Other residues, or fragments that don't reach bare C, can still shut the face, so that is no sign of stability either. Near or below the simulated amounts of O*, DFT's layers rebuild the face or react, so their saturation is unsure, and a real face may go on reacting."}, {"member": "Co(EtCp)2", "note": "No temperature can be given in RPBE. With shared crowding, 698 K. Any metal from the precursor by itself grows at this compound face's rates, though it would soon cover the face, so such growth may be false. The precursor's carbon has no sink in the model's main runs, so any that stays shuts the face, and limits the growth by assumption. A lack of deposition by the precursor alone, or a window's upper end, is therefore no sign that it's stable. In the other limit, if its carbon can also become graphite with no barrier, which may be too easy, the precursor alone first goes on depositing at 350 °C in rev-vdW-DF2. Only bare C atoms and chains become graphite, so any other fragments can jam the face, and delay that by over 100 K.", "r²SCAN+rVV10": 873.0, "optB88-vdW": 648.0}, {"member": "Co(Me-amd)2", "note": "With shared crowding, 573 K. Any metal from the precursor by itself grows at this compound face's rates, though it would soon cover the face, so such growth may be false. As the precursor lands, a ligand already lets go of much of its hold on the metal, so its binding includes that, and its first barriers aren't those of the whole molecule. Whether a search finds such a form is partly chance, and can make similar precursors' binding differ by over 2 eV. The precursor's carbon has no sink in the model's main runs, so any that stays shuts the face, and limits the growth by assumption. A lack of deposition by the precursor alone, or a window's upper end, is therefore no sign that it's stable. In the other limit, if its carbon can also become graphite with no barrier, which may be too easy, the precursor alone first goes on depositing at 250 °C in rev-vdW-DF2. Only bare C atoms and chains become graphite, so any other fragments can jam the face, and delay that by over 100 K. Each functional takes free Co(Me-amd)2 at its own lowest spin, with 1 unpaired electron in rev-vdW-DF2, but 3 in r²SCAN+rVV10. On the face they all began from rev-vdW-DF2's spin, so one that favours another may bind it too weakly, by up to several tenths of an eV.", "rev-vdW-DF2": 523.0, "r²SCAN+rVV10": 448.0, "optB88-vdW": 548.0, "RPBE": 748.0}, {"member": "Co(acac)2", "note": "No temperature can be given in RPBE. With shared crowding, 773 K. Any metal from the precursor by itself grows at this compound face's rates, though it would soon cover the face, so such growth may be false. The precursor's carbon has no sink in the model's main runs, so any that stays shuts the face, and limits the growth by assumption. A lack of deposition by the precursor alone, or a window's upper end, is therefore no sign that it's stable. In the other limit, if its carbon can also become graphite with no barrier, which may be too easy, the precursor alone still stops up to 650 °C in rev-vdW-DF2. Other residues, or fragments that don't reach bare C, can still shut the face, so that is no sign of stability either. Each functional takes free Co(acac)2 at its own lowest spin, with 1 unpaired electron in rev-vdW-DF2, but 3 in r²SCAN+rVV10. On the face they all began from rev-vdW-DF2's spin, so one that favours another may bind it too weakly, by up to several tenths of an eV. Near or below the simulated amounts of O*, DFT's layers rebuild the face or react, so their saturation is unsure, and a real face may go on reacting.", "rev-vdW-DF2": 748.0, "r²SCAN+rVV10": 823.0, "optB88-vdW": 798.0}, {"member": "Co(acac)3", "note": "No temperature can be given in rev-vdW-DF2, r²SCAN+rVV10 and RPBE. Any metal from the precursor by itself grows at this compound face's rates, though it would soon cover the face, so such growth may be false. The precursor's carbon has no sink in the model's main runs, so any that stays shuts the face, and limits the growth by assumption. A lack of deposition by the precursor alone, or a window's upper end, is therefore no sign that it's stable. In the other limit, if its carbon can also become graphite with no barrier, which may be too easy, the precursor alone still stops up to 650 °C in rev-vdW-DF2. Other residues, or fragments that don't reach bare C, can still shut the face, so that is no sign of stability either.", "optB88-vdW": 798.0}, {"member": "Co(iPr-amd)2", "note": "No temperature can be given in RPBE. Any metal from the precursor by itself grows at this compound face's rates, though it would soon cover the face, so such growth may be false. As the precursor lands, a ligand already lets go of much of its hold on the metal, so its binding includes that, and its first barriers aren't those of the whole molecule. Whether a search finds such a form is partly chance, and can make similar precursors' binding differ by over 2 eV. The precursor's carbon has no sink in the model's main runs, so any that stays shuts the face, and limits the growth by assumption. A lack of deposition by the precursor alone, or a window's upper end, is therefore no sign that it's stable. In the other limit, if its carbon can also become graphite with no barrier, which may be too easy, the precursor alone first goes on depositing at 250 °C in rev-vdW-DF2. Only bare C atoms and chains become graphite, so any other fragments can jam the face, and delay that by over 100 K. Each functional takes free Co(iPr-amd)2 at its own lowest spin, with 1 unpaired electron in rev-vdW-DF2, but 3 in r²SCAN+rVV10 and 3 in RPBE. On the face they all began from rev-vdW-DF2's spin, so one that favours another may bind it too weakly, by up to several tenths of an eV. Near or below the simulated amounts of N*, DFT's layers rebuild the face or react, so their saturation is unsure, and a real face may go on reacting.", "rev-vdW-DF2": 523.0, "optB88-vdW": 548.0}, {"member": "Co(iPr-dad)2", "note": "No temperature can be given in rev-vdW-DF2, r²SCAN+rVV10 and RPBE. Any metal from the precursor by itself grows at this compound face's rates, though it would soon cover the face, so such growth may be false. The precursor's carbon has no sink in the model's main runs, so any that stays shuts the face, and limits the growth by assumption. A lack of deposition by the precursor alone, or a window's upper end, is therefore no sign that it's stable. In the other limit, if its carbon can also become graphite with no barrier, which may be too easy, the precursor alone still stops up to 650 °C in rev-vdW-DF2. Other residues, or fragments that don't reach bare C, can still shut the face, so that is no sign of stability either.", "optB88-vdW": 848.0}, {"member": "Co(tmeda)Cl2", "note": "No temperature can be given in rev-vdW-DF2, optB88-vdW and RPBE. With shared crowding, 773 K. Any metal from the precursor by itself grows at this compound face's rates, though it would soon cover the face, so such growth may be false. As the precursor lands, a ligand already lets go of much of its hold on the metal, so its binding includes that, and its first barriers aren't those of the whole molecule. Whether a search finds such a form is partly chance, and can make similar precursors' binding differ by over 2 eV. The precursor's carbon has no sink in the model's main runs, so any that stays shuts the face, and limits the growth by assumption. A lack of deposition by the precursor alone, or a window's upper end, is therefore no sign that it's stable. In the other limit, if its carbon can also become graphite with no barrier, which may be too easy, the precursor alone first goes on depositing at 450 °C in rev-vdW-DF2. Only bare C atoms and chains become graphite, so any other fragments can jam the face, and delay that by over 100 K. Near or below the simulated amounts of Cl*, DFT's layers rebuild the face or react, so their saturation is unsure, and a real face may go on reacting.", "r²SCAN+rVV10": 748.0}, {"member": "Co2(CO)8", "note": "Any metal from the precursor by itself grows at this compound face's rates, though it would soon cover the face, so such growth may be false. The precursor's carbon has no sink in the model's main runs, so any that stays shuts the face, and limits the growth by assumption. A lack of deposition by the precursor alone, or a window's upper end, is therefore no sign that it's stable. In the other limit, if its carbon can also become graphite with no barrier, which may be too easy, the precursor alone first goes on depositing at 275 °C in rev-vdW-DF2. Only bare C atoms and chains become graphite, so any other fragments can jam the face, and delay that by over 100 K.", "rev-vdW-DF2": 548.0, "r²SCAN+rVV10": 473.0, "optB88-vdW": 548.0, "RPBE": 548.0}, {"member": "CoCl2", "note": "None up to 923 K in r²SCAN+rVV10 and RPBE. For this halide the functionals may err downhill. rev-vdW-DF2's enthalpy of 1/2 [CoCl2]2(g) → Co(s) + Cl2(g) at 25 °C is 0.99 eV, 40% under ωB97M-V's 1.66 (which uses the metal's measured sublimation), and optB88-vdW's is near it. So their growth, above all by the precursor alone, may be false or begin too cold. Any metal from the precursor by itself grows at this compound face's rates, though it would soon cover the face, so such growth may be false. In rev-vdW-DF2 CoCl2's dose is over 10,000 times its vapour pressure at 50 to 225 °C, so it would probably just condense there. The model doesn't let it, so any growth there may be false. Near or below the simulated amounts of Cl*, DFT's layers rebuild the face or react, so their saturation is unsure, and a real face may go on reacting.", "rev-vdW-DF2": 523.0}, {"member": "CoCp(CO)2", "note": "No temperature can be given in RPBE. Any metal from the precursor by itself grows at this compound face's rates, though it would soon cover the face, so such growth may be false. The precursor's carbon has no sink in the model's main runs, so any that stays shuts the face, and limits the growth by assumption. A lack of deposition by the precursor alone, or a window's upper end, is therefore no sign that it's stable. In the other limit, if its carbon can also become graphite with no barrier, which may be too easy, the precursor alone first goes on depositing at 375 °C in rev-vdW-DF2. Only bare C atoms and chains become graphite, so any other fragments can jam the face, and delay that by over 100 K.", "rev-vdW-DF2": 823.0, "r²SCAN+rVV10": 798.0, "optB88-vdW": 848.0}, {"member": "CoH(PF3)4", "note": "None up to 923 K in r²SCAN+rVV10 and RPBE. With shared crowding, none. Any metal from the precursor by itself grows at this compound face's rates, though it would soon cover the face, so such growth may be false.", "rev-vdW-DF2": 873.0}]}, {"quantity": "the lowest temperature at which one dose of the precursor by itself leaves a C atom a nm² in broken ligands, in K", "methods_and_checks": ["Our own mean-field simulations of thermal ALD on one face of the film, every 25 °C from 50 to 650 °C, with rate constants from plane-wave DFT: rev-vdW-DF2's structures and vibrations, and each functional's single points. Doses are 10 Pa of the precursor for 2 s and 100 Pa of each co-reactant for 10 s. optB88-vdW is close kin to rev-vdW-DF2, and RPBE has no dispersion, which can give a molecule a false barrier to landing. The model has only the film's own surface and buries free carbon only where a quantity says so, so it can miss the decomposition that ends a real window. It assumes that by-products never return, so that an uphill cycle can run, that a dose of Si or B limits itself, and that just one layer of a compound film can react in a cycle, and mixes freely. It also assumes that H and a co-reactant's own species don't crowd the precursor's, though in DFT's layers they do. Many windows rest on that, so a note gives rev-vdW-DF2's value with shared crowding where it differs. Each cycle has its own list of steps, whose choice can change a carbon-bearing precursor's growth hundreds of times, and decide whether there is any. A full layer can jam, since a step's products need their whole size in it, which can give a false lack of growth. Growth can be very sensitive to those sizes: making one residue 7% smaller cut one cycle's a hundredfold, and giving fragments that differ only in H their own sizes, in place of one, moved some onsets by over 200 K, in several functionals alike. Growth counts as the film's where it's near its composition, the precursor doesn't go on depositing with its residues, and no one foreign solid stays favoured, with over one atom a nm² of its foreign elements on the face, through all the doses (in unlimited growth, the precursor's) of the last cycle, or of most of the last ones where they swing. One usually is after some dose, so a real film may be impure. Growth doesn't count as self-limited where a longer dose of the precursor, or of a co-reactant with Al or Zn, was found to raise the deposit steeply, to several layers. All four functionals put every checked deposition from a halide, a carbonyl or RuO4 too far uphill, by about half of its enthalpy's mean size, so a lack of growth, or etching, may be false even where they agree. This model missed our pass mark against published processes (70% of each outcome right, and temperatures within 50 K, better than guessing their median and 75% in order). So did an earlier version, whose cases guided its changes. It ran at its own doses, on flat faces, and is fitted to no case, but wasn't built blind to any. Growth counted, self-limited or not, at any temperature that the paper tried, unless one foreign solid stayed favoured. The figures are rev-vdW-DF2's. Its new cases are too few for a pass. Of 6 processes that grew the metal, it grew it in 3, but all of those are just old cases with one more dose. In 6 that grew an oxide or a nitride, it grew no metal, but nothing else either. For 7 precursors, its temperatures of decomposition were a mean 219 K from the published ones (42% of the absolute temperature; +162 K with its sign), or 120 K (23%; +40 K) if their carbon can become graphite, against 85 K for guessing their median. Many of the published ones are only upper bounds, and one is disputed. On the old cases, which are no test of the changes, it grew the metal in 19 of the 24 that did (RPBE in 4, and rev-vdW-DF2 in 2 if every adsorbate crowds every other), and wrongly in 3 of the 11 that didn't. It was off by 78 K (16%; +58 K) in 18 lowest reported temperatures of growth, against 47 K for guessing, and by 267 K (50%; +255 K) in 8 of decomposition, or 126 K (24%; +37 K) with graphite, against 86 K. Temperatures outside 50 to 650 °C count as those ends, and without graphite 9 of the 15 precursors didn't decompose below 650 °C. Most of the processes that grew the metal burn the ligands of Ru, Rh or Ir, and none confirms the model's growth from a chloride, or of a silicide or an aluminide. The model also missed our pass mark on published processes for Co, Cu, Ni, Pt, W and four nitrides, with no silicide or aluminide among them. They were listed beforehand, but the model was then changed after runs on closely related cycles, and a few weren't calculated. In rev-vdW-DF2 it grew the metal in 13 of 15 that did (7 if every adsorbate crowds every other, and 4 in RPBE), though two of those were only a Cu precursor's own decomposition. The count stayed at 13 until more of nitrogen's steps were added, which made it 14, but that came after these results had been seen, so the gain is no test. It grew the metal in just 2 of 12 more that had been set aside as poorer tests. It grew a conducting nitride in 2 of 10 that did, and only from 450 °C. Of 28 that gave an oxide, another nitride or nothing, it wrongly grew the conductor in 11 (4 with that crowding), and nothing in 14. With O₂ or O₃ as the only co-reactant, all 12 processes of Co, Cu, Ni and W really gave oxides, but it gave the metal in 7. It was off by a mean 122 K (23% of the absolute temperature; +89 K with its sign) in 11 lowest reported temperatures of growth, most of all on the nitrides, against 79 K for guessing their median. In 11 temperatures of decomposition, many only bounds and none on Cu or Ni, it was off by 264 K (51%; +264 K), or 135 K (26%; +84 K) with graphite, against 66 K. Those figures count as 650 °C the 2 that didn't grow below that, and the 7 that didn't decompose (1 with graphite)."], "members": [{"member": "Co(CH2CHCH2)(CO)3", "note": "None up to 923 K in RPBE. Perhaps lower in rev-vdW-DF2, r²SCAN+rVV10 and optB88-vdW. Any metal from the precursor by itself grows at this compound face's rates, though it would soon cover the face, so such growth may be false. The precursor's carbon has no sink in the model's main runs, so any that stays shuts the face, and limits the growth by assumption. A lack of deposition by the precursor alone, or a window's upper end, is therefore no sign that it's stable. In the other limit, if its carbon can also become graphite with no barrier, which may be too easy, the precursor alone first goes on depositing at 250 °C in rev-vdW-DF2. Only bare C atoms and chains become graphite, so any other fragments can jam the face, and delay that by over 100 K.", "rev-vdW-DF2": 323.0, "optB88-vdW": 323.0}, {"member": "Co(CO)3(NO)", "note": "None up to 923 K in rev-vdW-DF2, r²SCAN+rVV10, optB88-vdW and RPBE. The precursor's carbon has no sink in the model's main runs, so any that stays shuts the face, and limits the growth by assumption. A lack of deposition by the precursor alone, or a window's upper end, is therefore no sign that it's stable. In the other limit, if its carbon can also become graphite with no barrier, which may be too easy, the precursor alone still stops up to 650 °C in rev-vdW-DF2. Other residues, or fragments that don't reach bare C, can still shut the face, so that is no sign of stability either. Near or below the simulated amounts of O*, DFT's layers rebuild the face or react, so their saturation is unsure, and a real face may go on reacting."}, {"member": "Co(EtCp)2", "note": "None up to 923 K in RPBE. Any metal from the precursor by itself grows at this compound face's rates, though it would soon cover the face, so such growth may be false. The precursor's carbon has no sink in the model's main runs, so any that stays shuts the face, and limits the growth by assumption. A lack of deposition by the precursor alone, or a window's upper end, is therefore no sign that it's stable. In the other limit, if its carbon can also become graphite with no barrier, which may be too easy, the precursor alone first goes on depositing at 350 °C in rev-vdW-DF2. Only bare C atoms and chains become graphite, so any other fragments can jam the face, and delay that by over 100 K.", "rev-vdW-DF2": 398.0, "optB88-vdW": 423.0}, {"member": "Co(Me-amd)2", "note": "Perhaps lower in rev-vdW-DF2, r²SCAN+rVV10, optB88-vdW and RPBE. With shared crowding, 398 K. Any metal from the precursor by itself grows at this compound face's rates, though it would soon cover the face, so such growth may be false. As the precursor lands, a ligand already lets go of much of its hold on the metal, so its binding includes that, and its first barriers aren't those of the whole molecule. Whether a search finds such a form is partly chance, and can make similar precursors' binding differ by over 2 eV. The precursor's carbon has no sink in the model's main runs, so any that stays shuts the face, and limits the growth by assumption. A lack of deposition by the precursor alone, or a window's upper end, is therefore no sign that it's stable. In the other limit, if its carbon can also become graphite with no barrier, which may be too easy, the precursor alone first goes on depositing at 250 °C in rev-vdW-DF2. Only bare C atoms and chains become graphite, so any other fragments can jam the face, and delay that by over 100 K. Each functional takes free Co(Me-amd)2 at its own lowest spin, with 1 unpaired electron in rev-vdW-DF2, but 3 in r²SCAN+rVV10. On the face they all began from rev-vdW-DF2's spin, so one that favours another may bind it too weakly, by up to several tenths of an eV.", "rev-vdW-DF2": 323.0, "optB88-vdW": 323.0, "RPBE": 323.0}, {"member": "Co(acac)2", "note": "None up to 923 K in RPBE. Perhaps lower in rev-vdW-DF2, r²SCAN+rVV10 and optB88-vdW. Any metal from the precursor by itself grows at this compound face's rates, though it would soon cover the face, so such growth may be false. The precursor's carbon has no sink in the model's main runs, so any that stays shuts the face, and limits the growth by assumption. A lack of deposition by the precursor alone, or a window's upper end, is therefore no sign that it's stable. In the other limit, if its carbon can also become graphite with no barrier, which may be too easy, the precursor alone still stops up to 650 °C in rev-vdW-DF2. Other residues, or fragments that don't reach bare C, can still shut the face, so that is no sign of stability either. Each functional takes free Co(acac)2 at its own lowest spin, with 1 unpaired electron in rev-vdW-DF2, but 3 in r²SCAN+rVV10. On the face they all began from rev-vdW-DF2's spin, so one that favours another may bind it too weakly, by up to several tenths of an eV. Near or below the simulated amounts of O*, DFT's layers rebuild the face or react, so their saturation is unsure, and a real face may go on reacting.", "rev-vdW-DF2": 323.0, "optB88-vdW": 323.0}, {"member": "Co(acac)3", "note": "None up to 923 K in RPBE. Perhaps lower in rev-vdW-DF2, r²SCAN+rVV10 and optB88-vdW. Any metal from the precursor by itself grows at this compound face's rates, though it would soon cover the face, so such growth may be false. The precursor's carbon has no sink in the model's main runs, so any that stays shuts the face, and limits the growth by assumption. A lack of deposition by the precursor alone, or a window's upper end, is therefore no sign that it's stable. In the other limit, if its carbon can also become graphite with no barrier, which may be too easy, the precursor alone still stops up to 650 °C in rev-vdW-DF2. Other residues, or fragments that don't reach bare C, can still shut the face, so that is no sign of stability either.", "rev-vdW-DF2": 323.0, "optB88-vdW": 323.0}, {"member": "Co(iPr-amd)2", "note": "None up to 923 K in RPBE. Perhaps lower in rev-vdW-DF2, r²SCAN+rVV10 and optB88-vdW. Any metal from the precursor by itself grows at this compound face's rates, though it would soon cover the face, so such growth may be false. As the precursor lands, a ligand already lets go of much of its hold on the metal, so its binding includes that, and its first barriers aren't those of the whole molecule. Whether a search finds such a form is partly chance, and can make similar precursors' binding differ by over 2 eV. The precursor's carbon has no sink in the model's main runs, so any that stays shuts the face, and limits the growth by assumption. A lack of deposition by the precursor alone, or a window's upper end, is therefore no sign that it's stable. In the other limit, if its carbon can also become graphite with no barrier, which may be too easy, the precursor alone first goes on depositing at 250 °C in rev-vdW-DF2. Only bare C atoms and chains become graphite, so any other fragments can jam the face, and delay that by over 100 K. Each functional takes free Co(iPr-amd)2 at its own lowest spin, with 1 unpaired electron in rev-vdW-DF2, but 3 in r²SCAN+rVV10 and 3 in RPBE. On the face they all began from rev-vdW-DF2's spin, so one that favours another may bind it too weakly, by up to several tenths of an eV. Near or below the simulated amounts of N*, DFT's layers rebuild the face or react, so their saturation is unsure, and a real face may go on reacting.", "rev-vdW-DF2": 323.0, "optB88-vdW": 323.0}, {"member": "Co(iPr-dad)2", "note": "None up to 923 K in RPBE. Perhaps lower in rev-vdW-DF2, r²SCAN+rVV10 and optB88-vdW. Any metal from the precursor by itself grows at this compound face's rates, though it would soon cover the face, so such growth may be false. The precursor's carbon has no sink in the model's main runs, so any that stays shuts the face, and limits the growth by assumption. A lack of deposition by the precursor alone, or a window's upper end, is therefore no sign that it's stable. In the other limit, if its carbon can also become graphite with no barrier, which may be too easy, the precursor alone still stops up to 650 °C in rev-vdW-DF2. Other residues, or fragments that don't reach bare C, can still shut the face, so that is no sign of stability either.", "rev-vdW-DF2": 323.0, "optB88-vdW": 323.0}, {"member": "Co(tmeda)Cl2", "note": "None up to 923 K in r²SCAN+rVV10 and RPBE. With shared crowding, 773 K. Any metal from the precursor by itself grows at this compound face's rates, though it would soon cover the face, so such growth may be false. As the precursor lands, a ligand already lets go of much of its hold on the metal, so its binding includes that, and its first barriers aren't those of the whole molecule. Whether a search finds such a form is partly chance, and can make similar precursors' binding differ by over 2 eV. The precursor's carbon has no sink in the model's main runs, so any that stays shuts the face, and limits the growth by assumption. A lack of deposition by the precursor alone, or a window's upper end, is therefore no sign that it's stable. In the other limit, if its carbon can also become graphite with no barrier, which may be too easy, the precursor alone first goes on depositing at 450 °C in rev-vdW-DF2. Only bare C atoms and chains become graphite, so any other fragments can jam the face, and delay that by over 100 K. Near or below the simulated amounts of Cl*, DFT's layers rebuild the face or react, so their saturation is unsure, and a real face may go on reacting.", "rev-vdW-DF2": 748.0, "optB88-vdW": 823.0}, {"member": "Co2(CO)8", "note": "None up to 923 K in rev-vdW-DF2, r²SCAN+rVV10, optB88-vdW and RPBE. Any metal from the precursor by itself grows at this compound face's rates, though it would soon cover the face, so such growth may be false. The precursor's carbon has no sink in the model's main runs, so any that stays shuts the face, and limits the growth by assumption. A lack of deposition by the precursor alone, or a window's upper end, is therefore no sign that it's stable. In the other limit, if its carbon can also become graphite with no barrier, which may be too easy, the precursor alone first goes on depositing at 275 °C in rev-vdW-DF2. Only bare C atoms and chains become graphite, so any other fragments can jam the face, and delay that by over 100 K."}, {"member": "CoCp(CO)2", "note": "None up to 923 K in RPBE. Perhaps lower in rev-vdW-DF2, r²SCAN+rVV10 and optB88-vdW. Any metal from the precursor by itself grows at this compound face's rates, though it would soon cover the face, so such growth may be false. The precursor's carbon has no sink in the model's main runs, so any that stays shuts the face, and limits the growth by assumption. A lack of deposition by the precursor alone, or a window's upper end, is therefore no sign that it's stable. In the other limit, if its carbon can also become graphite with no barrier, which may be too easy, the precursor alone first goes on depositing at 375 °C in rev-vdW-DF2. Only bare C atoms and chains become graphite, so any other fragments can jam the face, and delay that by over 100 K.", "rev-vdW-DF2": 323.0, "optB88-vdW": 323.0}]}, {"quantity": "the lowest temperature at which the precursor by itself goes on depositing if its carbon can also become graphite with no barrier, in K", "methods_and_checks": ["Our own mean-field simulations of thermal ALD on one face of the film, every 25 °C from 50 to 650 °C, with rate constants from plane-wave DFT: rev-vdW-DF2's structures and vibrations, and each functional's single points. Doses are 10 Pa of the precursor for 2 s and 100 Pa of each co-reactant for 10 s. optB88-vdW is close kin to rev-vdW-DF2, and RPBE has no dispersion, which can give a molecule a false barrier to landing. The model has only the film's own surface and buries free carbon only where a quantity says so, so it can miss the decomposition that ends a real window. It assumes that by-products never return, so that an uphill cycle can run, that a dose of Si or B limits itself, and that just one layer of a compound film can react in a cycle, and mixes freely. It also assumes that H and a co-reactant's own species don't crowd the precursor's, though in DFT's layers they do. Many windows rest on that, so a note gives rev-vdW-DF2's value with shared crowding where it differs. Each cycle has its own list of steps, whose choice can change a carbon-bearing precursor's growth hundreds of times, and decide whether there is any. A full layer can jam, since a step's products need their whole size in it, which can give a false lack of growth. Growth can be very sensitive to those sizes: making one residue 7% smaller cut one cycle's a hundredfold, and giving fragments that differ only in H their own sizes, in place of one, moved some onsets by over 200 K, in several functionals alike. Growth counts as the film's where it's near its composition, the precursor doesn't go on depositing with its residues, and no one foreign solid stays favoured, with over one atom a nm² of its foreign elements on the face, through all the doses (in unlimited growth, the precursor's) of the last cycle, or of most of the last ones where they swing. One usually is after some dose, so a real film may be impure. Growth doesn't count as self-limited where a longer dose of the precursor, or of a co-reactant with Al or Zn, was found to raise the deposit steeply, to several layers. All four functionals put every checked deposition from a halide, a carbonyl or RuO4 too far uphill, by about half of its enthalpy's mean size, so a lack of growth, or etching, may be false even where they agree. This model missed our pass mark against published processes (70% of each outcome right, and temperatures within 50 K, better than guessing their median and 75% in order). So did an earlier version, whose cases guided its changes. It ran at its own doses, on flat faces, and is fitted to no case, but wasn't built blind to any. Growth counted, self-limited or not, at any temperature that the paper tried, unless one foreign solid stayed favoured. The figures are rev-vdW-DF2's. Its new cases are too few for a pass. Of 6 processes that grew the metal, it grew it in 3, but all of those are just old cases with one more dose. In 6 that grew an oxide or a nitride, it grew no metal, but nothing else either. For 7 precursors, its temperatures of decomposition were a mean 219 K from the published ones (42% of the absolute temperature; +162 K with its sign), or 120 K (23%; +40 K) if their carbon can become graphite, against 85 K for guessing their median. Many of the published ones are only upper bounds, and one is disputed. On the old cases, which are no test of the changes, it grew the metal in 19 of the 24 that did (RPBE in 4, and rev-vdW-DF2 in 2 if every adsorbate crowds every other), and wrongly in 3 of the 11 that didn't. It was off by 78 K (16%; +58 K) in 18 lowest reported temperatures of growth, against 47 K for guessing, and by 267 K (50%; +255 K) in 8 of decomposition, or 126 K (24%; +37 K) with graphite, against 86 K. Temperatures outside 50 to 650 °C count as those ends, and without graphite 9 of the 15 precursors didn't decompose below 650 °C. Most of the processes that grew the metal burn the ligands of Ru, Rh or Ir, and none confirms the model's growth from a chloride, or of a silicide or an aluminide. The model also missed our pass mark on published processes for Co, Cu, Ni, Pt, W and four nitrides, with no silicide or aluminide among them. They were listed beforehand, but the model was then changed after runs on closely related cycles, and a few weren't calculated. In rev-vdW-DF2 it grew the metal in 13 of 15 that did (7 if every adsorbate crowds every other, and 4 in RPBE), though two of those were only a Cu precursor's own decomposition. The count stayed at 13 until more of nitrogen's steps were added, which made it 14, but that came after these results had been seen, so the gain is no test. It grew the metal in just 2 of 12 more that had been set aside as poorer tests. It grew a conducting nitride in 2 of 10 that did, and only from 450 °C. Of 28 that gave an oxide, another nitride or nothing, it wrongly grew the conductor in 11 (4 with that crowding), and nothing in 14. With O₂ or O₃ as the only co-reactant, all 12 processes of Co, Cu, Ni and W really gave oxides, but it gave the metal in 7. It was off by a mean 122 K (23% of the absolute temperature; +89 K with its sign) in 11 lowest reported temperatures of growth, most of all on the nitrides, against 79 K for guessing their median. In 11 temperatures of decomposition, many only bounds and none on Cu or Ni, it was off by 264 K (51%; +264 K), or 135 K (26%; +84 K) with graphite, against 66 K. Those figures count as 650 °C the 2 that didn't grow below that, and the 7 that didn't decompose (1 with graphite)."], "members": [{"member": "Co(CH2CHCH2)(CO)3", "note": "No temperature can be given in RPBE. With shared crowding, 548 K. Any metal from the precursor by itself grows at this compound face's rates, though it would soon cover the face, so such growth may be false. The precursor's carbon has no sink in the model's main runs, so any that stays shuts the face, and limits the growth by assumption. A lack of deposition by the precursor alone, or a window's upper end, is therefore no sign that it's stable. In the other limit, if its carbon can also become graphite with no barrier, which may be too easy, the precursor alone first goes on depositing at 250 °C in rev-vdW-DF2. Only bare C atoms and chains become graphite, so any other fragments can jam the face, and delay that by over 100 K.", "rev-vdW-DF2": 523.0, "r²SCAN+rVV10": 498.0, "optB88-vdW": 573.0}, {"member": "Co(CO)3(NO)", "note": "No temperature can be given in rev-vdW-DF2, r²SCAN+rVV10, optB88-vdW and RPBE. The precursor's carbon has no sink in the model's main runs, so any that stays shuts the face, and limits the growth by assumption. A lack of deposition by the precursor alone, or a window's upper end, is therefore no sign that it's stable. In the other limit, if its carbon can also become graphite with no barrier, which may be too easy, the precursor alone still stops up to 650 °C in rev-vdW-DF2. Other residues, or fragments that don't reach bare C, can still shut the face, so that is no sign of stability either. Near or below the simulated amounts of O*, DFT's layers rebuild the face or react, so their saturation is unsure, and a real face may go on reacting."}, {"member": "Co(EtCp)2", "note": "No temperature can be given in RPBE. With shared crowding, none. Any metal from the precursor by itself grows at this compound face's rates, though it would soon cover the face, so such growth may be false. The precursor's carbon has no sink in the model's main runs, so any that stays shuts the face, and limits the growth by assumption. A lack of deposition by the precursor alone, or a window's upper end, is therefore no sign that it's stable. In the other limit, if its carbon can also become graphite with no barrier, which may be too easy, the precursor alone first goes on depositing at 350 °C in rev-vdW-DF2. Only bare C atoms and chains become graphite, so any other fragments can jam the face, and delay that by over 100 K.", "rev-vdW-DF2": 623.0, "r²SCAN+rVV10": 623.0, "optB88-vdW": 573.0}, {"member": "Co(Me-amd)2", "note": "With shared crowding, 573 K. Any metal from the precursor by itself grows at this compound face's rates, though it would soon cover the face, so such growth may be false. As the precursor lands, a ligand already lets go of much of its hold on the metal, so its binding includes that, and its first barriers aren't those of the whole molecule. Whether a search finds such a form is partly chance, and can make similar precursors' binding differ by over 2 eV. The precursor's carbon has no sink in the model's main runs, so any that stays shuts the face, and limits the growth by assumption. A lack of deposition by the precursor alone, or a window's upper end, is therefore no sign that it's stable. In the other limit, if its carbon can also become graphite with no barrier, which may be too easy, the precursor alone first goes on depositing at 250 °C in rev-vdW-DF2. Only bare C atoms and chains become graphite, so any other fragments can jam the face, and delay that by over 100 K. Each functional takes free Co(Me-amd)2 at its own lowest spin, with 1 unpaired electron in rev-vdW-DF2, but 3 in r²SCAN+rVV10. On the face they all began from rev-vdW-DF2's spin, so one that favours another may bind it too weakly, by up to several tenths of an eV.", "rev-vdW-DF2": 523.0, "r²SCAN+rVV10": 448.0, "optB88-vdW": 548.0, "RPBE": 748.0}, {"member": "Co(acac)2", "note": "No temperature can be given in rev-vdW-DF2, r²SCAN+rVV10, optB88-vdW and RPBE. With shared crowding, 798 K. Any metal from the precursor by itself grows at this compound face's rates, though it would soon cover the face, so such growth may be false. The precursor's carbon has no sink in the model's main runs, so any that stays shuts the face, and limits the growth by assumption. A lack of deposition by the precursor alone, or a window's upper end, is therefore no sign that it's stable. In the other limit, if its carbon can also become graphite with no barrier, which may be too easy, the precursor alone still stops up to 650 °C in rev-vdW-DF2. Other residues, or fragments that don't reach bare C, can still shut the face, so that is no sign of stability either. Each functional takes free Co(acac)2 at its own lowest spin, with 1 unpaired electron in rev-vdW-DF2, but 3 in r²SCAN+rVV10. On the face they all began from rev-vdW-DF2's spin, so one that favours another may bind it too weakly, by up to several tenths of an eV. Near or below the simulated amounts of O*, DFT's layers rebuild the face or react, so their saturation is unsure, and a real face may go on reacting."}, {"member": "Co(acac)3", "note": "No temperature can be given in rev-vdW-DF2, r²SCAN+rVV10, optB88-vdW and RPBE. Any metal from the precursor by itself grows at this compound face's rates, though it would soon cover the face, so such growth may be false. The precursor's carbon has no sink in the model's main runs, so any that stays shuts the face, and limits the growth by assumption. A lack of deposition by the precursor alone, or a window's upper end, is therefore no sign that it's stable. In the other limit, if its carbon can also become graphite with no barrier, which may be too easy, the precursor alone still stops up to 650 °C in rev-vdW-DF2. Other residues, or fragments that don't reach bare C, can still shut the face, so that is no sign of stability either."}, {"member": "Co(iPr-amd)2", "note": "No temperature can be given in RPBE. Any metal from the precursor by itself grows at this compound face's rates, though it would soon cover the face, so such growth may be false. As the precursor lands, a ligand already lets go of much of its hold on the metal, so its binding includes that, and its first barriers aren't those of the whole molecule. Whether a search finds such a form is partly chance, and can make similar precursors' binding differ by over 2 eV. The precursor's carbon has no sink in the model's main runs, so any that stays shuts the face, and limits the growth by assumption. A lack of deposition by the precursor alone, or a window's upper end, is therefore no sign that it's stable. In the other limit, if its carbon can also become graphite with no barrier, which may be too easy, the precursor alone first goes on depositing at 250 °C in rev-vdW-DF2. Only bare C atoms and chains become graphite, so any other fragments can jam the face, and delay that by over 100 K. Each functional takes free Co(iPr-amd)2 at its own lowest spin, with 1 unpaired electron in rev-vdW-DF2, but 3 in r²SCAN+rVV10 and 3 in RPBE. On the face they all began from rev-vdW-DF2's spin, so one that favours another may bind it too weakly, by up to several tenths of an eV. Near or below the simulated amounts of N*, DFT's layers rebuild the face or react, so their saturation is unsure, and a real face may go on reacting.", "rev-vdW-DF2": 523.0, "optB88-vdW": 548.0}, {"member": "Co(iPr-dad)2", "note": "No temperature can be given in rev-vdW-DF2, r²SCAN+rVV10 and RPBE. Any metal from the precursor by itself grows at this compound face's rates, though it would soon cover the face, so such growth may be false. The precursor's carbon has no sink in the model's main runs, so any that stays shuts the face, and limits the growth by assumption. A lack of deposition by the precursor alone, or a window's upper end, is therefore no sign that it's stable. In the other limit, if its carbon can also become graphite with no barrier, which may be too easy, the precursor alone still stops up to 650 °C in rev-vdW-DF2. Other residues, or fragments that don't reach bare C, can still shut the face, so that is no sign of stability either.", "optB88-vdW": 873.0}, {"member": "Co(tmeda)Cl2", "note": "Any metal from the precursor by itself grows at this compound face's rates, though it would soon cover the face, so such growth may be false. As the precursor lands, a ligand already lets go of much of its hold on the metal, so its binding includes that, and its first barriers aren't those of the whole molecule. Whether a search finds such a form is partly chance, and can make similar precursors' binding differ by over 2 eV. The precursor's carbon has no sink in the model's main runs, so any that stays shuts the face, and limits the growth by assumption. A lack of deposition by the precursor alone, or a window's upper end, is therefore no sign that it's stable. In the other limit, if its carbon can also become graphite with no barrier, which may be too easy, the precursor alone first goes on depositing at 450 °C in rev-vdW-DF2. Only bare C atoms and chains become graphite, so any other fragments can jam the face, and delay that by over 100 K. Near or below the simulated amounts of Cl*, DFT's layers rebuild the face or react, so their saturation is unsure, and a real face may go on reacting.", "r²SCAN+rVV10": 748.0, "optB88-vdW": 773.0, "RPBE": 798.0}, {"member": "Co2(CO)8", "note": "Any metal from the precursor by itself grows at this compound face's rates, though it would soon cover the face, so such growth may be false. The precursor's carbon has no sink in the model's main runs, so any that stays shuts the face, and limits the growth by assumption. A lack of deposition by the precursor alone, or a window's upper end, is therefore no sign that it's stable. In the other limit, if its carbon can also become graphite with no barrier, which may be too easy, the precursor alone first goes on depositing at 275 °C in rev-vdW-DF2. Only bare C atoms and chains become graphite, so any other fragments can jam the face, and delay that by over 100 K.", "rev-vdW-DF2": 548.0, "r²SCAN+rVV10": 473.0, "optB88-vdW": 548.0, "RPBE": 548.0}, {"member": "CoCp(CO)2", "note": "No temperature can be given in RPBE. With shared crowding, 673 K. Any metal from the precursor by itself grows at this compound face's rates, though it would soon cover the face, so such growth may be false. The precursor's carbon has no sink in the model's main runs, so any that stays shuts the face, and limits the growth by assumption. A lack of deposition by the precursor alone, or a window's upper end, is therefore no sign that it's stable. In the other limit, if its carbon can also become graphite with no barrier, which may be too easy, the precursor alone first goes on depositing at 375 °C in rev-vdW-DF2. Only bare C atoms and chains become graphite, so any other fragments can jam the face, and delay that by over 100 K.", "rev-vdW-DF2": 648.0, "r²SCAN+rVV10": 623.0, "optB88-vdW": 623.0}]}, {"quantity": "the width of the film's window of self-limited growth up to 400 °C, in K (25 for each temperature in it)", "methods_and_checks": ["Our own mean-field simulations of thermal ALD on one face of the film, every 25 °C from 50 to 650 °C, with rate constants from plane-wave DFT: rev-vdW-DF2's structures and vibrations, and each functional's single points. Doses are 10 Pa of the precursor for 2 s and 100 Pa of each co-reactant for 10 s. optB88-vdW is close kin to rev-vdW-DF2, and RPBE has no dispersion, which can give a molecule a false barrier to landing. The model has only the film's own surface and buries free carbon only where a quantity says so, so it can miss the decomposition that ends a real window. It assumes that by-products never return, so that an uphill cycle can run, that a dose of Si or B limits itself, and that just one layer of a compound film can react in a cycle, and mixes freely. It also assumes that H and a co-reactant's own species don't crowd the precursor's, though in DFT's layers they do. Many windows rest on that, so a note gives rev-vdW-DF2's value with shared crowding where it differs. Each cycle has its own list of steps, whose choice can change a carbon-bearing precursor's growth hundreds of times, and decide whether there is any. A full layer can jam, since a step's products need their whole size in it, which can give a false lack of growth. Growth can be very sensitive to those sizes: making one residue 7% smaller cut one cycle's a hundredfold, and giving fragments that differ only in H their own sizes, in place of one, moved some onsets by over 200 K, in several functionals alike. Growth counts as the film's where it's near its composition, the precursor doesn't go on depositing with its residues, and no one foreign solid stays favoured, with over one atom a nm² of its foreign elements on the face, through all the doses (in unlimited growth, the precursor's) of the last cycle, or of most of the last ones where they swing. One usually is after some dose, so a real film may be impure. Growth doesn't count as self-limited where a longer dose of the precursor, or of a co-reactant with Al or Zn, was found to raise the deposit steeply, to several layers. All four functionals put every checked deposition from a halide, a carbonyl or RuO4 too far uphill, by about half of its enthalpy's mean size, so a lack of growth, or etching, may be false even where they agree. This model missed our pass mark against published processes (70% of each outcome right, and temperatures within 50 K, better than guessing their median and 75% in order). So did an earlier version, whose cases guided its changes. It ran at its own doses, on flat faces, and is fitted to no case, but wasn't built blind to any. Growth counted, self-limited or not, at any temperature that the paper tried, unless one foreign solid stayed favoured. The figures are rev-vdW-DF2's. Its new cases are too few for a pass. Of 6 processes that grew the metal, it grew it in 3, but all of those are just old cases with one more dose. In 6 that grew an oxide or a nitride, it grew no metal, but nothing else either. For 7 precursors, its temperatures of decomposition were a mean 219 K from the published ones (42% of the absolute temperature; +162 K with its sign), or 120 K (23%; +40 K) if their carbon can become graphite, against 85 K for guessing their median. Many of the published ones are only upper bounds, and one is disputed. On the old cases, which are no test of the changes, it grew the metal in 19 of the 24 that did (RPBE in 4, and rev-vdW-DF2 in 2 if every adsorbate crowds every other), and wrongly in 3 of the 11 that didn't. It was off by 78 K (16%; +58 K) in 18 lowest reported temperatures of growth, against 47 K for guessing, and by 267 K (50%; +255 K) in 8 of decomposition, or 126 K (24%; +37 K) with graphite, against 86 K. Temperatures outside 50 to 650 °C count as those ends, and without graphite 9 of the 15 precursors didn't decompose below 650 °C. Most of the processes that grew the metal burn the ligands of Ru, Rh or Ir, and none confirms the model's growth from a chloride, or of a silicide or an aluminide. The model also missed our pass mark on published processes for Co, Cu, Ni, Pt, W and four nitrides, with no silicide or aluminide among them. They were listed beforehand, but the model was then changed after runs on closely related cycles, and a few weren't calculated. In rev-vdW-DF2 it grew the metal in 13 of 15 that did (7 if every adsorbate crowds every other, and 4 in RPBE), though two of those were only a Cu precursor's own decomposition. The count stayed at 13 until more of nitrogen's steps were added, which made it 14, but that came after these results had been seen, so the gain is no test. It grew the metal in just 2 of 12 more that had been set aside as poorer tests. It grew a conducting nitride in 2 of 10 that did, and only from 450 °C. Of 28 that gave an oxide, another nitride or nothing, it wrongly grew the conductor in 11 (4 with that crowding), and nothing in 14. With O₂ or O₃ as the only co-reactant, all 12 processes of Co, Cu, Ni and W really gave oxides, but it gave the metal in 7. It was off by a mean 122 K (23% of the absolute temperature; +89 K with its sign) in 11 lowest reported temperatures of growth, most of all on the nitrides, against 79 K for guessing their median. In 11 temperatures of decomposition, many only bounds and none on Cu or Ni, it was off by 264 K (51%; +264 K), or 135 K (26%; +84 K) with graphite, against 66 K. Those figures count as 650 °C the 2 that didn't grow below that, and the 7 that didn't decompose (1 with graphite)."], "members": [{"member": "Co(CH2CHCH2)(CO)3", "note": "Any metal from the precursor by itself grows at this compound face's rates, though it would soon cover the face, so such growth may be false. The precursor's carbon has no sink in the model's main runs, so any that stays shuts the face, and limits the growth by assumption. A lack of deposition by the precursor alone, or a window's upper end, is therefore no sign that it's stable. In the other limit, if its carbon can also become graphite with no barrier, which may be too easy, the precursor alone first goes on depositing at 250 °C in rev-vdW-DF2. Only bare C atoms and chains become graphite, so any other fragments can jam the face, and delay that by over 100 K.", "rev-vdW-DF2": 0.0, "r²SCAN+rVV10": 0.0, "optB88-vdW": 0.0, "RPBE": 0.0}, {"member": "Co(CO)3(NO)", "note": "The precursor's carbon has no sink in the model's main runs, so any that stays shuts the face, and limits the growth by assumption. A lack of deposition by the precursor alone, or a window's upper end, is therefore no sign that it's stable. In the other limit, if its carbon can also become graphite with no barrier, which may be too easy, the precursor alone still stops up to 650 °C in rev-vdW-DF2. Other residues, or fragments that don't reach bare C, can still shut the face, so that is no sign of stability either. Near or below the simulated amounts of O*, DFT's layers rebuild the face or react, so their saturation is unsure, and a real face may go on reacting.", "rev-vdW-DF2": 0.0, "r²SCAN+rVV10": 0.0, "optB88-vdW": 0.0, "RPBE": 0.0}, {"member": "Co(EtCp)2", "note": "Any metal from the precursor by itself grows at this compound face's rates, though it would soon cover the face, so such growth may be false. The precursor's carbon has no sink in the model's main runs, so any that stays shuts the face, and limits the growth by assumption. A lack of deposition by the precursor alone, or a window's upper end, is therefore no sign that it's stable. In the other limit, if its carbon can also become graphite with no barrier, which may be too easy, the precursor alone first goes on depositing at 350 °C in rev-vdW-DF2. Only bare C atoms and chains become graphite, so any other fragments can jam the face, and delay that by over 100 K. Growth counts as self-limited at 325 to 450 °C in optB88-vdW, though it's unlimited at a lower temperature. Only thresholds tell the two apart, so it may still rise in step with the dose.", "rev-vdW-DF2": 0.0, "r²SCAN+rVV10": 0.0, "optB88-vdW": 0.0, "RPBE": 0.0}, {"member": "Co(Me-amd)2", "note": "Any metal from the precursor by itself grows at this compound face's rates, though it would soon cover the face, so such growth may be false. As the precursor lands, a ligand already lets go of much of its hold on the metal, so its binding includes that, and its first barriers aren't those of the whole molecule. Whether a search finds such a form is partly chance, and can make similar precursors' binding differ by over 2 eV. The precursor's carbon has no sink in the model's main runs, so any that stays shuts the face, and limits the growth by assumption. A lack of deposition by the precursor alone, or a window's upper end, is therefore no sign that it's stable. In the other limit, if its carbon can also become graphite with no barrier, which may be too easy, the precursor alone first goes on depositing at 250 °C in rev-vdW-DF2. Only bare C atoms and chains become graphite, so any other fragments can jam the face, and delay that by over 100 K. Each functional takes free Co(Me-amd)2 at its own lowest spin, with 1 unpaired electron in rev-vdW-DF2, but 3 in r²SCAN+rVV10. On the face they all began from rev-vdW-DF2's spin, so one that favours another may bind it too weakly, by up to several tenths of an eV.", "rev-vdW-DF2": 0.0, "r²SCAN+rVV10": 0.0, "optB88-vdW": 0.0, "RPBE": 0.0}, {"member": "Co(acac)2", "note": "Any metal from the precursor by itself grows at this compound face's rates, though it would soon cover the face, so such growth may be false. The precursor's carbon has no sink in the model's main runs, so any that stays shuts the face, and limits the growth by assumption. A lack of deposition by the precursor alone, or a window's upper end, is therefore no sign that it's stable. In the other limit, if its carbon can also become graphite with no barrier, which may be too easy, the precursor alone still stops up to 650 °C in rev-vdW-DF2. Other residues, or fragments that don't reach bare C, can still shut the face, so that is no sign of stability either. Each functional takes free Co(acac)2 at its own lowest spin, with 1 unpaired electron in rev-vdW-DF2, but 3 in r²SCAN+rVV10. On the face they all began from rev-vdW-DF2's spin, so one that favours another may bind it too weakly, by up to several tenths of an eV. Near or below the simulated amounts of O*, DFT's layers rebuild the face or react, so their saturation is unsure, and a real face may go on reacting.", "rev-vdW-DF2": 0.0, "r²SCAN+rVV10": 0.0, "optB88-vdW": 0.0, "RPBE": 0.0}, {"member": "Co(acac)3", "note": "Any metal from the precursor by itself grows at this compound face's rates, though it would soon cover the face, so such growth may be false. The precursor's carbon has no sink in the model's main runs, so any that stays shuts the face, and limits the growth by assumption. A lack of deposition by the precursor alone, or a window's upper end, is therefore no sign that it's stable. In the other limit, if its carbon can also become graphite with no barrier, which may be too easy, the precursor alone still stops up to 650 °C in rev-vdW-DF2. Other residues, or fragments that don't reach bare C, can still shut the face, so that is no sign of stability either.", "rev-vdW-DF2": 0.0, "r²SCAN+rVV10": 0.0, "optB88-vdW": 0.0, "RPBE": 0.0}, {"member": "Co(iPr-amd)2", "note": "Any metal from the precursor by itself grows at this compound face's rates, though it would soon cover the face, so such growth may be false. As the precursor lands, a ligand already lets go of much of its hold on the metal, so its binding includes that, and its first barriers aren't those of the whole molecule. Whether a search finds such a form is partly chance, and can make similar precursors' binding differ by over 2 eV. The precursor's carbon has no sink in the model's main runs, so any that stays shuts the face, and limits the growth by assumption. A lack of deposition by the precursor alone, or a window's upper end, is therefore no sign that it's stable. In the other limit, if its carbon can also become graphite with no barrier, which may be too easy, the precursor alone first goes on depositing at 250 °C in rev-vdW-DF2. Only bare C atoms and chains become graphite, so any other fragments can jam the face, and delay that by over 100 K. Each functional takes free Co(iPr-amd)2 at its own lowest spin, with 1 unpaired electron in rev-vdW-DF2, but 3 in r²SCAN+rVV10 and 3 in RPBE. On the face they all began from rev-vdW-DF2's spin, so one that favours another may bind it too weakly, by up to several tenths of an eV. Growth counts as self-limited at 300 to 400 °C in rev-vdW-DF2; 325 to 450 °C in optB88-vdW, though it's unlimited at a lower temperature. Only thresholds tell the two apart, so it may still rise in step with the dose. Near or below the simulated amounts of N*, DFT's layers rebuild the face or react, so their saturation is unsure, and a real face may go on reacting.", "rev-vdW-DF2": 0.0, "r²SCAN+rVV10": 0.0, "optB88-vdW": 0.0, "RPBE": 0.0}, {"member": "Co(iPr-dad)2", "note": "Any metal from the precursor by itself grows at this compound face's rates, though it would soon cover the face, so such growth may be false. The precursor's carbon has no sink in the model's main runs, so any that stays shuts the face, and limits the growth by assumption. A lack of deposition by the precursor alone, or a window's upper end, is therefore no sign that it's stable. In the other limit, if its carbon can also become graphite with no barrier, which may be too easy, the precursor alone still stops up to 650 °C in rev-vdW-DF2. Other residues, or fragments that don't reach bare C, can still shut the face, so that is no sign of stability either.", "rev-vdW-DF2": 0.0, "r²SCAN+rVV10": 0.0, "optB88-vdW": 0.0, "RPBE": 0.0}, {"member": "Co(tmeda)Cl2", "note": "Any metal from the precursor by itself grows at this compound face's rates, though it would soon cover the face, so such growth may be false. As the precursor lands, a ligand already lets go of much of its hold on the metal, so its binding includes that, and its first barriers aren't those of the whole molecule. Whether a search finds such a form is partly chance, and can make similar precursors' binding differ by over 2 eV. The precursor's carbon has no sink in the model's main runs, so any that stays shuts the face, and limits the growth by assumption. A lack of deposition by the precursor alone, or a window's upper end, is therefore no sign that it's stable. In the other limit, if its carbon can also become graphite with no barrier, which may be too easy, the precursor alone first goes on depositing at 450 °C in rev-vdW-DF2. Only bare C atoms and chains become graphite, so any other fragments can jam the face, and delay that by over 100 K. Near or below the simulated amounts of Cl*, DFT's layers rebuild the face or react, so their saturation is unsure, and a real face may go on reacting.", "rev-vdW-DF2": 0.0, "r²SCAN+rVV10": 0.0, "optB88-vdW": 0.0, "RPBE": 0.0}, {"member": "Co2(CO)8", "note": "Any metal from the precursor by itself grows at this compound face's rates, though it would soon cover the face, so such growth may be false. The precursor's carbon has no sink in the model's main runs, so any that stays shuts the face, and limits the growth by assumption. A lack of deposition by the precursor alone, or a window's upper end, is therefore no sign that it's stable. In the other limit, if its carbon can also become graphite with no barrier, which may be too easy, the precursor alone first goes on depositing at 275 °C in rev-vdW-DF2. Only bare C atoms and chains become graphite, so any other fragments can jam the face, and delay that by over 100 K.", "rev-vdW-DF2": 0.0, "r²SCAN+rVV10": 0.0, "optB88-vdW": 0.0, "RPBE": 0.0}, {"member": "CoCl2", "note": "For this halide the functionals may err downhill. rev-vdW-DF2's enthalpy of 1/2 [CoCl2]2(g) → Co(s) + Cl2(g) at 25 °C is 0.99 eV, 40% under ωB97M-V's 1.66 (which uses the metal's measured sublimation), and optB88-vdW's is near it. So their growth, above all by the precursor alone, may be false or begin too cold. Any metal from the precursor by itself grows at this compound face's rates, though it would soon cover the face, so such growth may be false. In rev-vdW-DF2 CoCl2's dose is over 10,000 times its vapour pressure at 50 to 225 °C, so it would probably just condense there. The model doesn't let it, so any growth there may be false. Near or below the simulated amounts of Cl*, DFT's layers rebuild the face or react, so their saturation is unsure, and a real face may go on reacting.", "rev-vdW-DF2": 0.0, "r²SCAN+rVV10": 0.0, "optB88-vdW": 0.0, "RPBE": 0.0}, {"member": "CoCp(CO)2", "note": "Any metal from the precursor by itself grows at this compound face's rates, though it would soon cover the face, so such growth may be false. The precursor's carbon has no sink in the model's main runs, so any that stays shuts the face, and limits the growth by assumption. A lack of deposition by the precursor alone, or a window's upper end, is therefore no sign that it's stable. In the other limit, if its carbon can also become graphite with no barrier, which may be too easy, the precursor alone first goes on depositing at 375 °C in rev-vdW-DF2. Only bare C atoms and chains become graphite, so any other fragments can jam the face, and delay that by over 100 K.", "rev-vdW-DF2": 0.0, "r²SCAN+rVV10": 0.0, "optB88-vdW": 0.0, "RPBE": 0.0}, {"member": "CoH(PF3)4", "note": "Any metal from the precursor by itself grows at this compound face's rates, though it would soon cover the face, so such growth may be false. Growth counts as self-limited at 425 to 600 °C in optB88-vdW, though it's unlimited at a lower temperature. Only thresholds tell the two apart, so it may still rise in step with the dose.", "rev-vdW-DF2": 0.0, "r²SCAN+rVV10": 0.0, "optB88-vdW": 0.0, "RPBE": 0.0}], "agreement": {"margin": 25.0, "all methods but RPBE": {"on_each_member's_sign": {"agree": 0, "disagree": 0, "too_close_to_tell": 13}, "on_each_pair's_order": {"agree": 0, "disagree": 0, "too_close_to_tell": 78}}, "all methods": {"on_each_member's_sign": {"agree": 0, "disagree": 0, "too_close_to_tell": 13}, "on_each_pair's_order": {"agree": 0, "disagree": 0, "too_close_to_tell": 78}}, "r²SCAN+rVV10 against rev-vdW-DF2": {"on_each_member's_sign": {"agree": 0, "disagree": 0, "too_close_to_tell": 13}, "on_each_pair's_order": {"agree": 0, "disagree": 0, "too_close_to_tell": 78}, "mean_difference": 0.0, "mean_absolute_difference_as_percent_of_the_mean_size": null, "mean_absolute_difference_in_changes_between_members_as_percent_of_their_mean_size": null}, "optB88-vdW against rev-vdW-DF2": {"on_each_member's_sign": {"agree": 0, "disagree": 0, "too_close_to_tell": 13}, "on_each_pair's_order": {"agree": 0, "disagree": 0, "too_close_to_tell": 78}, "mean_difference": 0.0, "mean_absolute_difference_as_percent_of_the_mean_size": null, "mean_absolute_difference_in_changes_between_members_as_percent_of_their_mean_size": null}, "RPBE against rev-vdW-DF2": {"on_each_member's_sign": {"agree": 0, "disagree": 0, "too_close_to_tell": 13}, "on_each_pair's_order": {"agree": 0, "disagree": 0, "too_close_to_tell": 78}, "mean_difference": 0.0, "mean_absolute_difference_as_percent_of_the_mean_size": null, "mean_absolute_difference_in_changes_between_members_as_percent_of_their_mean_size": null}}}]}